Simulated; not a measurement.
{"property": "local vibrational modes of a defect", "host": "monoclinic ZrO₂", "formula": "ZrO2", "defect": "N on a site of O paired with Ti on a site of Zr", "symbol": "N_O–Ti_Zr", "charge": "+2", "space_group_of_the_host": "P2_1/c", "series": ["Local modes of N on a site of O paired with another defect, in monoclinic ZrO₂", "Local modes of N_O–Ti_Zr in monoclinic ZrO₂, by charge", "Local modes of N_O–Ti_Zr(+2) across hosts"], "method": "Every value is calculated by DFT, and not measured, in the plane-wave PAW program VASP 6.6.1, and is in the meta-GGA r²SCAN unless it's under another method's name. The cell has 72 sites, on the lattice of r²SCAN in our DFT code, with one mean-value k-point, a cutoff of 500 eV and the PAW files N_GW_new, O_GW_new, Ti_sv_GW and Zr_sv_GW. Its charge has a uniform background, and its forces no correction for that. Each run began with a rough one in PBEsol, from neutral atoms, whose mismatch in charge can set off a BRMIX warning there. The form and spin that it starts from were the lowest at this charge in HSE06, in a search of many sites, shapes and spins in our DFT code, on an earlier build, in which this charge is stable for some Fermi levels. That leaves out states whose carrier spreads into the host's bands. Such a search misses a lower form in about 4% of cases. r²SCAN relaxed that start, and moved the light atom (N#1) by ±0.02 Å along three axes. The other force constants began as the perfect supercell's in r²SCAN, with guessed springs for new bonds. Those that a local mode needs were then calculated, by further moves along it, until at least 95% of it lay along calculated moves. That analysis is by our own code. To compare methods, the screened hybrid HSE06 and the GGAs PBEsol and RPBE were each set to relax the defect in that cell, and to move it there along the highest of those modes, up to three (only the highest of a degenerate set), allowing for a small change in their shape. All keep that one lattice. Each method's own would change its values. There is no dispersion term, spin–orbit coupling, temperature or zero-point expansion of the lattice.", "lab_check": "For modes of heavier atoms, r²SCAN passed a check against 45 measured lines in semiconductors, with none in an oxide. It found no mode for one. Its harmonic values of the rest were 2.0% off on average and 9% at worst, and its changes between defects in one host were 8% off, with the right sign in 269 of the 270 that were over 3%. HSE06 was about 2% off, and PBEsol and RPBE 3 to 4% too low. Over both H and heavier atoms, 45 isotope shifts were 4.6% off. Most of the measured lines were read in abstracts, reviews and tables, and no mode in a gap of the host's bands was among them.", "known_error": "In 95 defects in oxides, nitrides and other crystals with wide gaps, a cell of about twice this size changed local modes by 0.5% on average and 2.6% at most, but for one that relaxed otherwise. A 2×2×2 k-mesh changed those of about 120 defects by 0.2% on average and 3% at most. Harder PAW files at 950 eV changed 115 defects' modes by 0.5% on average and 7% at most. Moving every atom changed three defects' by at most 0.2%. A mode near a band's edge can count as local in one cell and not in another, and one can be missed if it's weakly localised, above all in a gap, or if it lies mostly on a displaced neighbour. Under 1,000 cm⁻¹ HSE06's values, which come from its forces, are now and then rough. ", "definitions": "A local mode here lies outside the perfect crystal's phonon bands (over 1% above their top, or in a gap and 2.5% clear of them), and has at least 30% of its kinetic energy on the light atoms and their neighbours. The defect's other atoms may have modes of their own, which are given apart, and only where they were calculated and lie over 2% above the bands. The point group is that of the atoms within about 3 Å of the defect, to 0.05 Å. Modes that it makes degenerate are given as one, at their mean, since the cell's shape and its k-points can split them, and can lower the point group too. Wavenumbers are harmonic unless they're called anharmonic, and are for each element's commonest isotope. Whether a mode shows in infrared absorption or Raman scattering isn't calculated. A light atom's force constants and own wavenumbers are with every other atom held, along its three principal axes, and aren't lines of a spectrum. Its quartiles are those of the wavenumbers among which its kinetic energy along that axis is shared once all atoms move. Inside the host's bands these are rough, since they rest mostly on the perfect crystal's force constants, and are no sharp lines. A small v is a vacancy.", "notes": ["In the search this charge was stable over less than 0.15 eV of Fermi levels in HSE06, so it may not occur in equilibrium."], "structure_in_r²SCAN": {"shape": "One N lies 0.87 Å from a 3-fold site of O, with 1 O at 1.37 Å, 1 Ti at 2.02 Å and 1 Zr at 2.36 Å. One Ti lies on a 7-fold site of Zr, with 6 O at 1.92 to 2.28 Å and 1 N at 2.02 Å. Those two atoms are 2.02 Å apart.", "point_group": "C1", "atoms_Å": {"N#1": "0.000 0.000 0.000", "O#2": "0.097 -0.302 -1.333", "Ti#3": "1.258 -1.574 0.156", "Zr#4": "-1.904 1.301 0.494"}, "largest_force_left_eV/Å": 0.006}, "electrons_in_r²SCAN": {"net_spin_μB": 1, "moments_in_the_atoms'_spheres_μB": {"N#1": 0.59, "O#2": 0.1}, "least_gap_within_one_spin_at_the_k_point_eV": 1.97, "energies_of_other_net_spins_above_it_unrelaxed_eV": {"3 μB": 3.02}}, "top_of_the_host's_phonon_bands_in_r²SCAN": "806 cm⁻¹, from the force constants of a perfect cell of 144 sites. Those lack the long-range field of the longest longitudinal optical waves, which may lie higher, or in a gap. Without that field a gap among the optical bands can also close, and a mode in it then isn't listed.", "local_modes": [{"r²SCAN_wavenumber_cm⁻¹": 1011, "degeneracy": 1, "lies": "25% above the host's phonon bands", "motion": "It mainly stretches O#2–N#1.", "shares_of_its_kinetic_energy": {"N#1": 0.54, "O#2": 0.45}, "moves_for_a_longest_of_1": {"N#1": "-0.09 0.29 0.95", "O#2": "0.04 -0.17 -0.84"}, "changes_of_bonds_with_those_moves": {"N#1–O#2": 1.85, "N#1–Ti#3": 0.21, "N#1–Zr#4": -0.44}, "isotopes_in_r²SCAN": [{"change": "¹⁵N in place of ¹⁴N at N#1", "wavenumber_cm⁻¹": 992, "shift_cm⁻¹": -18.1}, {"change": "¹⁸O in place of ¹⁶O at O#2", "wavenumber_cm⁻¹": 985, "shift_cm⁻¹": -25.4}], "by_method_cm⁻¹": {"r²SCAN": 1011, "HSE06": 1077, "PBEsol": 1032, "RPBE": 999}, "methods'_range_as_%_of_their_mean": 7.6}], "light_atoms_in_r²SCAN": [{"atom": "N#1", "neighbours_Å": {"O#2": 1.371, "Ti#3": 2.021, "Zr#4": 2.358}, "principal_axes": [{"axis": "-0.13 0.37 0.92", "force_constant_eV/Å²": 30.4, "own_wavenumber_cm⁻¹": 769, "quartiles_cm⁻¹": [250, 1010, 1010]}, {"axis": "-0.71 0.61 -0.34", "force_constant_eV/Å²": 15.8, "own_wavenumber_cm⁻¹": 553, "quartiles_cm⁻¹": [470, 590, 620]}, {"axis": "0.69 0.70 -0.18", "force_constant_eV/Å²": 6.4, "own_wavenumber_cm⁻¹": 353, "quartiles_cm⁻¹": [290, 350, 380]}]}], "bonds_by_method_Å": {"N#1–O#2": {"r²SCAN": 1.371, "HSE06": 1.354, "PBEsol": 1.36, "RPBE": 1.375}}, "host_crystal": {"primitive_cell_Å": ["5.1534 0.0000 -0.0098", "0.0000 5.2249 0.0000", "-0.8617 0.0000 5.2606"], "supercell_matrices": {"72 sites": [[-1, 1, 1], [-1, -1, 1], [1, 0, 2]]}}, "run_times": ["r²SCAN relaxation, force constants and local modes, in VASP, in the small cell (72 atoms): 2,480 s on 16 vCPUs (AMD EPYC).", "HSE06 relaxation and displacements, in VASP, in the small cell (72 atoms): 4,973 s on 32 vCPUs (Intel Xeon).", "PBEsol relaxation and displacements, in VASP, in the small cell (72 atoms): 2,464 s on 16 vCPUs (Intel Xeon).", "RPBE relaxation and displacements, in VASP, in the small cell (72 atoms): 698 s on 16 vCPUs (AMD EPYC).", "r²SCAN single point at another spin, in VASP, in the small cell (72 atoms): 361 s on 16 vCPUs (AMD EPYC)."]}